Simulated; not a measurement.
{"series": "Thermal ALD from Mo(CH2CHCH2)Cp(CO)2 and O2 and then H2", "what_changes": "the film or its face", "about": "These values are gathered from the members' own records, and the series may have further members that aren't given here. A pair of members is compared in the methods that have both. The methods disagree on it if two put it in opposite orders, each by more than any stated margin, and it's otherwise too close to tell if one is within that margin. Signs are counted likewise. A percentage is null where the mean size is within the margin. Agreement between methods doesn't show that they're right.", "quantities": [{"quantity": "the lowest temperature at which the film grows, limited or not, in K", "methods_and_checks": ["Our own mean-field simulations of thermal ALD on one face of the film, every 25 °C from 50 to 650 °C, with rate constants from plane-wave DFT: rev-vdW-DF2's structures and vibrations, and each functional's single points. Doses are 10 Pa of the precursor for 2 s and 100 Pa of each co-reactant for 10 s. optB88-vdW is close kin to rev-vdW-DF2, and RPBE has no dispersion, which can give a molecule a false barrier to landing. The model has only the film's own surface and buries free carbon only where a quantity says so, so it can miss the decomposition that ends a real window. It assumes that by-products never return, so that an uphill cycle can run, that a dose of Si or B limits itself, and that just one layer of a compound film can react in a cycle, and mixes freely. It also assumes that H and a co-reactant's own species don't crowd the precursor's, though in DFT's layers they do. Many windows rest on that, so a note gives rev-vdW-DF2's value with shared crowding where it differs. Each cycle has its own list of steps, whose choice can change a carbon-bearing precursor's growth hundreds of times, and decide whether there is any. A full layer can jam, since a step's products need their whole size in it, which can give a false lack of growth. Growth can be very sensitive to those sizes: making one residue 7% smaller cut one cycle's a hundredfold, and giving fragments that differ only in H their own sizes, in place of one, moved some onsets by over 200 K, in several functionals alike. Growth counts as the film's where it's near its composition, the precursor doesn't go on depositing with its residues, and no one foreign solid stays favoured, with over one atom a nm² of its foreign elements on the face, through all the doses (in unlimited growth, the precursor's) of the last cycle, or of most of the last ones where they swing. One usually is after some dose, so a real film may be impure. Growth doesn't count as self-limited where a longer dose of the precursor, or of a co-reactant with Al or Zn, was found to raise the deposit steeply, to several layers. All four functionals put every checked deposition from a halide, a carbonyl or RuO4 too far uphill, by about half of its enthalpy's mean size, so a lack of growth, or etching, may be false even where they agree. This model missed our pass mark against published processes (70% of each outcome right, and temperatures within 50 K, better than guessing their median and 75% in order). So did an earlier version, whose cases guided its changes. It ran at its own doses, on flat faces, and is fitted to no case, but wasn't built blind to any. Growth counted, self-limited or not, at any temperature that the paper tried, unless one foreign solid stayed favoured. The figures are rev-vdW-DF2's. Its new cases are too few for a pass. Of 6 processes that grew the metal, it grew it in 3, but all of those are just old cases with one more dose. In 6 that grew an oxide or a nitride, it grew no metal, but nothing else either. For 7 precursors, its temperatures of decomposition were a mean 219 K from the published ones (42% of the absolute temperature; +162 K with its sign), or 120 K (23%; +40 K) if their carbon can become graphite, against 85 K for guessing their median. Many of the published ones are only upper bounds, and one is disputed. On the old cases, which are no test of the changes, it grew the metal in 19 of the 24 that did (RPBE in 4, and rev-vdW-DF2 in 2 if every adsorbate crowds every other), and wrongly in 3 of the 11 that didn't. It was off by 78 K (16%; +58 K) in 18 lowest reported temperatures of growth, against 47 K for guessing, and by 267 K (50%; +255 K) in 8 of decomposition, or 126 K (24%; +37 K) with graphite, against 86 K. Temperatures outside 50 to 650 °C count as those ends, and without graphite 9 of the 15 precursors didn't decompose below 650 °C. Most of the processes that grew the metal burn the ligands of Ru, Rh or Ir, and none confirms the model's growth from a chloride, or of a silicide or an aluminide. The model also missed our pass mark on published processes for Co, Cu, Ni, Pt, W and four nitrides, with no silicide or aluminide among them. They were listed beforehand, but the model was then changed after runs on closely related cycles, and a few weren't calculated. In rev-vdW-DF2 it grew the metal in 13 of 15 that did (7 if every adsorbate crowds every other, and 4 in RPBE), though two of those were only a Cu precursor's own decomposition. The count stayed at 13 until more of nitrogen's steps were added, which made it 14, but that came after these results had been seen, so the gain is no test. It grew the metal in just 2 of 12 more that had been set aside as poorer tests. It grew a conducting nitride in 2 of 10 that did, and only from 450 °C. Of 28 that gave an oxide, another nitride or nothing, it wrongly grew the conductor in 11 (4 with that crowding), and nothing in 14. With O₂ or O₃ as the only co-reactant, all 12 processes of Co, Cu, Ni and W really gave oxides, but it gave the metal in 7. It was off by a mean 122 K (23% of the absolute temperature; +89 K with its sign) in 11 lowest reported temperatures of growth, most of all on the nitrides, against 79 K for guessing their median. In 11 temperatures of decomposition, many only bounds and none on Cu or Ni, it was off by 264 K (51%; +264 K), or 135 K (26%; +84 K) with graphite, against 66 K. Those figures count as 650 °C the 2 that didn't grow below that, and the 7 that didn't decompose (1 with graphite)."], "members": [{"member": "Mo(110)", "note": "With shared crowding, none. The cycles already deposit from 473 K in rev-vdW-DF2 (solid MoO2), 423 K in r²SCAN+rVV10 (solid MoO2), 498 K in optB88-vdW (solid MoO2) and 523 K in RPBE (solid Mo4O11), and only the favouring of that solid keeps this from counting. How much of it would form wasn't calculated. At 375 °C rev-vdW-DF2 favours solid C after Mo(CH2CHCH2)Cp(CO)2, by 0.68 eV an atom; and MoO2 after O2, by 1.53 eV an atom; and Mo2C after H2, by 0.07 eV an atom. The model keeps such atoms on top, for another dose to remove, so a real film may be less pure, or that solid. As the precursor lands, a ligand already lets go of much of its hold on the metal, so its binding includes that, and its first barriers aren't those of the whole molecule. Whether a search finds such a form is partly chance, and can make similar precursors' binding differ by over 2 eV. The precursor's carbon has no sink in the model's main runs, so any that stays shuts the face, and limits the growth by assumption. A lack of deposition by the precursor alone, or a window's upper end, is therefore no sign that it's stable. In the other limit, if its carbon can also become graphite with no barrier, which may be too easy, the precursor alone first goes on depositing at 525 °C in rev-vdW-DF2. Only bare C atoms and chains become graphite, so any other fragments can jam the face, and delay that by over 100 K. At 200 °C in r²SCAN+rVV10 the cycles don't settle, but swing, and their mean is given. Such swings need the model's uniform layer, and may not be real. Near or below the simulated amounts of O*, DFT's layers rebuild the face or react, so their saturation is unsure, and a real face may go on reacting.", "rev-vdW-DF2": 598.0, "r²SCAN+rVV10": 673.0, "optB88-vdW": 623.0, "RPBE": 548.0}, {"member": "Mo(111)", "note": "With shared crowding, 898 K. The cycles already deposit from 598 K in r²SCAN+rVV10 (solid MoO2) and 548 K in optB88-vdW (solid MoO2), and only the favouring of that solid keeps this from counting. How much of it would form wasn't calculated. At 350 °C rev-vdW-DF2 favours solid C after Mo(CH2CHCH2)Cp(CO)2, by 0.54 eV an atom; and MoO2 after O2, by 1.55 eV an atom. The model keeps such atoms on top, for another dose to remove, so a real film may be less pure, or that solid. As the precursor lands, a ligand already lets go of much of its hold on the metal, so its binding includes that, and its first barriers aren't those of the whole molecule. Whether a search finds such a form is partly chance, and can make similar precursors' binding differ by over 2 eV. The precursor's carbon has no sink in the model's main runs, so any that stays shuts the face, and limits the growth by assumption. A lack of deposition by the precursor alone, or a window's upper end, is therefore no sign that it's stable. In the other limit, if its carbon can also become graphite with no barrier, which may be too easy, the precursor alone first goes on depositing at 150 °C in rev-vdW-DF2. Only bare C atoms and chains become graphite, so any other fragments can jam the face, and delay that by over 100 K. MoO3 leaves as fast as its vapour pressure in the model allows at 625 to 650 °C in rev-vdW-DF2; 300 to 375 °C in RPBE. That rate is an upper bound, and the pressure can be several powers of ten off, so any etching, onset or end of growth there is unsure. At 325 °C in RPBE the cycles don't settle, but swing, and their mean is given. Such swings need the model's uniform layer, and may not be real. Up to 400 °C the film is etched as MoO3 in only some functionals (350 to 400 °C in RPBE), so that may be their error. At 350 °C that gas's vapour pressure is about 1e-16 Pa in rev-vdW-DF2, 1e-20 Pa in r²SCAN+rVV10, 1e-17 Pa in optB88-vdW and 1e-5 Pa in RPBE. Near or below the simulated amounts of O*, DFT's layers rebuild the face or react, so their saturation is unsure, and a real face may go on reacting.", "rev-vdW-DF2": 573.0, "r²SCAN+rVV10": 623.0, "optB88-vdW": 623.0, "RPBE": 573.0}, {"member": "Mo(321)", "note": "With shared crowding, none. The cycles already deposit from 398 K in rev-vdW-DF2 (solid MoO2), 423 K in r²SCAN+rVV10 (solid MoO2) and 423 K in optB88-vdW (solid MoO2), and only the favouring of that solid keeps this from counting. How much of it would form wasn't calculated. At 350 °C rev-vdW-DF2 favours solid C after Mo(CH2CHCH2)Cp(CO)2, by 0.58 eV an atom; and MoO2 after O2, by 1.55 eV an atom; and MoO2 after H2, by 0.41 eV an atom. The model keeps such atoms on top, for another dose to remove, so a real film may be less pure, or that solid. In the model all sites are alike, and each fragment and top has the best place that was found, so on this face every site can act as the step's edge, and the terraces have no paths of their own. As the precursor lands, a ligand already lets go of much of its hold on the metal, so its binding includes that, and its first barriers aren't those of the whole molecule. Whether a search finds such a form is partly chance, and can make similar precursors' binding differ by over 2 eV. The precursor's carbon has no sink in the model's main runs, so any that stays shuts the face, and limits the growth by assumption. A lack of deposition by the precursor alone, or a window's upper end, is therefore no sign that it's stable. In the other limit, if its carbon can also become graphite with no barrier, which may be too easy, the precursor alone first goes on depositing at 150 °C in rev-vdW-DF2. Only bare C atoms and chains become graphite, so any other fragments can jam the face, and delay that by over 100 K. MoO3 leaves as fast as its vapour pressure in the model allows at 300 to 375 °C in RPBE. That rate is an upper bound, and the pressure can be several powers of ten off, so any etching, onset or end of growth there is unsure. At 125 to 150 °C in r²SCAN+rVV10 the cycles don't settle, but swing, and their mean is given. Such swings need the model's uniform layer, and may not be real. Up to 400 °C the film is etched as MoO3 in only some functionals (350 to 400 °C in RPBE), so that may be their error. At 350 °C that gas's vapour pressure is about 1e-16 Pa in rev-vdW-DF2, 1e-20 Pa in r²SCAN+rVV10, 1e-17 Pa in optB88-vdW and 1e-5 Pa in RPBE. Near or below the simulated amounts of C* and O*, DFT's layers rebuild the face or react, so their saturation is unsure, and a real face may go on reacting.", "rev-vdW-DF2": 573.0, "r²SCAN+rVV10": 623.0, "optB88-vdW": 573.0, "RPBE": 523.0}], "agreement": {"margin": 25.0, "all methods but RPBE": {"on_each_member's_sign": {"agree": 3, "disagree": 0}, "on_each_pair's_order": {"agree": 0, "disagree": 0, "too_close_to_tell": 3}}, "all methods": {"on_each_member's_sign": {"agree": 3, "disagree": 0}, "on_each_pair's_order": {"agree": 0, "disagree": 0, "too_close_to_tell": 3}}, "r²SCAN+rVV10 against rev-vdW-DF2": {"on_each_member's_sign": {"agree": 3, "disagree": 0}, "on_each_pair's_order": {"agree": 0, "disagree": 0, "too_close_to_tell": 3}, "mean_difference": 58.3, "mean_absolute_difference_as_percent_of_the_mean_size": 10.0, "mean_absolute_difference_in_changes_between_members_as_percent_of_their_mean_size": null}, "optB88-vdW against rev-vdW-DF2": {"on_each_member's_sign": {"agree": 3, "disagree": 0}, "on_each_pair's_order": {"agree": 0, "disagree": 0, "too_close_to_tell": 3}, "mean_difference": 25.0, "mean_absolute_difference_as_percent_of_the_mean_size": 4.3, "mean_absolute_difference_in_changes_between_members_as_percent_of_their_mean_size": null}, "RPBE against rev-vdW-DF2": {"on_each_member's_sign": {"agree": 3, "disagree": 0}, "on_each_pair's_order": {"agree": 0, "disagree": 0, "too_close_to_tell": 3}, "mean_difference": -33.3, "mean_absolute_difference_as_percent_of_the_mean_size": 5.7, "mean_absolute_difference_in_changes_between_members_as_percent_of_their_mean_size": null}}}, {"quantity": "the lowest temperature at which one dose of the precursor by itself leaves a C atom a nm² in broken ligands, in K", "methods_and_checks": ["Our own mean-field simulations of thermal ALD on one face of the film, every 25 °C from 50 to 650 °C, with rate constants from plane-wave DFT: rev-vdW-DF2's structures and vibrations, and each functional's single points. Doses are 10 Pa of the precursor for 2 s and 100 Pa of each co-reactant for 10 s. optB88-vdW is close kin to rev-vdW-DF2, and RPBE has no dispersion, which can give a molecule a false barrier to landing. The model has only the film's own surface and buries free carbon only where a quantity says so, so it can miss the decomposition that ends a real window. It assumes that by-products never return, so that an uphill cycle can run, that a dose of Si or B limits itself, and that just one layer of a compound film can react in a cycle, and mixes freely. It also assumes that H and a co-reactant's own species don't crowd the precursor's, though in DFT's layers they do. Many windows rest on that, so a note gives rev-vdW-DF2's value with shared crowding where it differs. Each cycle has its own list of steps, whose choice can change a carbon-bearing precursor's growth hundreds of times, and decide whether there is any. A full layer can jam, since a step's products need their whole size in it, which can give a false lack of growth. Growth can be very sensitive to those sizes: making one residue 7% smaller cut one cycle's a hundredfold, and giving fragments that differ only in H their own sizes, in place of one, moved some onsets by over 200 K, in several functionals alike. Growth counts as the film's where it's near its composition, the precursor doesn't go on depositing with its residues, and no one foreign solid stays favoured, with over one atom a nm² of its foreign elements on the face, through all the doses (in unlimited growth, the precursor's) of the last cycle, or of most of the last ones where they swing. One usually is after some dose, so a real film may be impure. Growth doesn't count as self-limited where a longer dose of the precursor, or of a co-reactant with Al or Zn, was found to raise the deposit steeply, to several layers. All four functionals put every checked deposition from a halide, a carbonyl or RuO4 too far uphill, by about half of its enthalpy's mean size, so a lack of growth, or etching, may be false even where they agree. This model missed our pass mark against published processes (70% of each outcome right, and temperatures within 50 K, better than guessing their median and 75% in order). So did an earlier version, whose cases guided its changes. It ran at its own doses, on flat faces, and is fitted to no case, but wasn't built blind to any. Growth counted, self-limited or not, at any temperature that the paper tried, unless one foreign solid stayed favoured. The figures are rev-vdW-DF2's. Its new cases are too few for a pass. Of 6 processes that grew the metal, it grew it in 3, but all of those are just old cases with one more dose. In 6 that grew an oxide or a nitride, it grew no metal, but nothing else either. For 7 precursors, its temperatures of decomposition were a mean 219 K from the published ones (42% of the absolute temperature; +162 K with its sign), or 120 K (23%; +40 K) if their carbon can become graphite, against 85 K for guessing their median. Many of the published ones are only upper bounds, and one is disputed. On the old cases, which are no test of the changes, it grew the metal in 19 of the 24 that did (RPBE in 4, and rev-vdW-DF2 in 2 if every adsorbate crowds every other), and wrongly in 3 of the 11 that didn't. It was off by 78 K (16%; +58 K) in 18 lowest reported temperatures of growth, against 47 K for guessing, and by 267 K (50%; +255 K) in 8 of decomposition, or 126 K (24%; +37 K) with graphite, against 86 K. Temperatures outside 50 to 650 °C count as those ends, and without graphite 9 of the 15 precursors didn't decompose below 650 °C. Most of the processes that grew the metal burn the ligands of Ru, Rh or Ir, and none confirms the model's growth from a chloride, or of a silicide or an aluminide. The model also missed our pass mark on published processes for Co, Cu, Ni, Pt, W and four nitrides, with no silicide or aluminide among them. They were listed beforehand, but the model was then changed after runs on closely related cycles, and a few weren't calculated. In rev-vdW-DF2 it grew the metal in 13 of 15 that did (7 if every adsorbate crowds every other, and 4 in RPBE), though two of those were only a Cu precursor's own decomposition. The count stayed at 13 until more of nitrogen's steps were added, which made it 14, but that came after these results had been seen, so the gain is no test. It grew the metal in just 2 of 12 more that had been set aside as poorer tests. It grew a conducting nitride in 2 of 10 that did, and only from 450 °C. Of 28 that gave an oxide, another nitride or nothing, it wrongly grew the conductor in 11 (4 with that crowding), and nothing in 14. With O₂ or O₃ as the only co-reactant, all 12 processes of Co, Cu, Ni and W really gave oxides, but it gave the metal in 7. It was off by a mean 122 K (23% of the absolute temperature; +89 K with its sign) in 11 lowest reported temperatures of growth, most of all on the nitrides, against 79 K for guessing their median. In 11 temperatures of decomposition, many only bounds and none on Cu or Ni, it was off by 264 K (51%; +264 K), or 135 K (26%; +84 K) with graphite, against 66 K. Those figures count as 650 °C the 2 that didn't grow below that, and the 7 that didn't decompose (1 with graphite)."], "members": [{"member": "Mo(110)", "note": "Perhaps lower in rev-vdW-DF2, r²SCAN+rVV10, optB88-vdW and RPBE. As the precursor lands, a ligand already lets go of much of its hold on the metal, so its binding includes that, and its first barriers aren't those of the whole molecule. Whether a search finds such a form is partly chance, and can make similar precursors' binding differ by over 2 eV. The precursor's carbon has no sink in the model's main runs, so any that stays shuts the face, and limits the growth by assumption. A lack of deposition by the precursor alone, or a window's upper end, is therefore no sign that it's stable. In the other limit, if its carbon can also become graphite with no barrier, which may be too easy, the precursor alone first goes on depositing at 525 °C in rev-vdW-DF2. Only bare C atoms and chains become graphite, so any other fragments can jam the face, and delay that by over 100 K. Near or below the simulated amounts of O*, DFT's layers rebuild the face or react, so their saturation is unsure, and a real face may go on reacting."}, {"member": "Mo(111)", "note": "Perhaps lower in rev-vdW-DF2, r²SCAN+rVV10, optB88-vdW and RPBE. As the precursor lands, a ligand already lets go of much of its hold on the metal, so its binding includes that, and its first barriers aren't those of the whole molecule. Whether a search finds such a form is partly chance, and can make similar precursors' binding differ by over 2 eV. The precursor's carbon has no sink in the model's main runs, so any that stays shuts the face, and limits the growth by assumption. A lack of deposition by the precursor alone, or a window's upper end, is therefore no sign that it's stable. In the other limit, if its carbon can also become graphite with no barrier, which may be too easy, the precursor alone first goes on depositing at 150 °C in rev-vdW-DF2. Only bare C atoms and chains become graphite, so any other fragments can jam the face, and delay that by over 100 K. Near or below the simulated amounts of O*, DFT's layers rebuild the face or react, so their saturation is unsure, and a real face may go on reacting."}, {"member": "Mo(321)", "note": "Perhaps lower in rev-vdW-DF2, r²SCAN+rVV10, optB88-vdW and RPBE. In the model all sites are alike, and each fragment and top has the best place that was found, so on this face every site can act as the step's edge, and the terraces have no paths of their own. As the precursor lands, a ligand already lets go of much of its hold on the metal, so its binding includes that, and its first barriers aren't those of the whole molecule. Whether a search finds such a form is partly chance, and can make similar precursors' binding differ by over 2 eV. The precursor's carbon has no sink in the model's main runs, so any that stays shuts the face, and limits the growth by assumption. A lack of deposition by the precursor alone, or a window's upper end, is therefore no sign that it's stable. In the other limit, if its carbon can also become graphite with no barrier, which may be too easy, the precursor alone first goes on depositing at 150 °C in rev-vdW-DF2. Only bare C atoms and chains become graphite, so any other fragments can jam the face, and delay that by over 100 K. Near or below the simulated amounts of C* and O*, DFT's layers rebuild the face or react, so their saturation is unsure, and a real face may go on reacting."}]}, {"quantity": "the lowest temperature at which the precursor by itself goes on depositing if its carbon can also become graphite with no barrier, in K", "methods_and_checks": ["Our own mean-field simulations of thermal ALD on one face of the film, every 25 °C from 50 to 650 °C, with rate constants from plane-wave DFT: rev-vdW-DF2's structures and vibrations, and each functional's single points. Doses are 10 Pa of the precursor for 2 s and 100 Pa of each co-reactant for 10 s. optB88-vdW is close kin to rev-vdW-DF2, and RPBE has no dispersion, which can give a molecule a false barrier to landing. The model has only the film's own surface and buries free carbon only where a quantity says so, so it can miss the decomposition that ends a real window. It assumes that by-products never return, so that an uphill cycle can run, that a dose of Si or B limits itself, and that just one layer of a compound film can react in a cycle, and mixes freely. It also assumes that H and a co-reactant's own species don't crowd the precursor's, though in DFT's layers they do. Many windows rest on that, so a note gives rev-vdW-DF2's value with shared crowding where it differs. Each cycle has its own list of steps, whose choice can change a carbon-bearing precursor's growth hundreds of times, and decide whether there is any. A full layer can jam, since a step's products need their whole size in it, which can give a false lack of growth. Growth can be very sensitive to those sizes: making one residue 7% smaller cut one cycle's a hundredfold, and giving fragments that differ only in H their own sizes, in place of one, moved some onsets by over 200 K, in several functionals alike. Growth counts as the film's where it's near its composition, the precursor doesn't go on depositing with its residues, and no one foreign solid stays favoured, with over one atom a nm² of its foreign elements on the face, through all the doses (in unlimited growth, the precursor's) of the last cycle, or of most of the last ones where they swing. One usually is after some dose, so a real film may be impure. Growth doesn't count as self-limited where a longer dose of the precursor, or of a co-reactant with Al or Zn, was found to raise the deposit steeply, to several layers. All four functionals put every checked deposition from a halide, a carbonyl or RuO4 too far uphill, by about half of its enthalpy's mean size, so a lack of growth, or etching, may be false even where they agree. This model missed our pass mark against published processes (70% of each outcome right, and temperatures within 50 K, better than guessing their median and 75% in order). So did an earlier version, whose cases guided its changes. It ran at its own doses, on flat faces, and is fitted to no case, but wasn't built blind to any. Growth counted, self-limited or not, at any temperature that the paper tried, unless one foreign solid stayed favoured. The figures are rev-vdW-DF2's. Its new cases are too few for a pass. Of 6 processes that grew the metal, it grew it in 3, but all of those are just old cases with one more dose. In 6 that grew an oxide or a nitride, it grew no metal, but nothing else either. For 7 precursors, its temperatures of decomposition were a mean 219 K from the published ones (42% of the absolute temperature; +162 K with its sign), or 120 K (23%; +40 K) if their carbon can become graphite, against 85 K for guessing their median. Many of the published ones are only upper bounds, and one is disputed. On the old cases, which are no test of the changes, it grew the metal in 19 of the 24 that did (RPBE in 4, and rev-vdW-DF2 in 2 if every adsorbate crowds every other), and wrongly in 3 of the 11 that didn't. It was off by 78 K (16%; +58 K) in 18 lowest reported temperatures of growth, against 47 K for guessing, and by 267 K (50%; +255 K) in 8 of decomposition, or 126 K (24%; +37 K) with graphite, against 86 K. Temperatures outside 50 to 650 °C count as those ends, and without graphite 9 of the 15 precursors didn't decompose below 650 °C. Most of the processes that grew the metal burn the ligands of Ru, Rh or Ir, and none confirms the model's growth from a chloride, or of a silicide or an aluminide. The model also missed our pass mark on published processes for Co, Cu, Ni, Pt, W and four nitrides, with no silicide or aluminide among them. They were listed beforehand, but the model was then changed after runs on closely related cycles, and a few weren't calculated. In rev-vdW-DF2 it grew the metal in 13 of 15 that did (7 if every adsorbate crowds every other, and 4 in RPBE), though two of those were only a Cu precursor's own decomposition. The count stayed at 13 until more of nitrogen's steps were added, which made it 14, but that came after these results had been seen, so the gain is no test. It grew the metal in just 2 of 12 more that had been set aside as poorer tests. It grew a conducting nitride in 2 of 10 that did, and only from 450 °C. Of 28 that gave an oxide, another nitride or nothing, it wrongly grew the conductor in 11 (4 with that crowding), and nothing in 14. With O₂ or O₃ as the only co-reactant, all 12 processes of Co, Cu, Ni and W really gave oxides, but it gave the metal in 7. It was off by a mean 122 K (23% of the absolute temperature; +89 K with its sign) in 11 lowest reported temperatures of growth, most of all on the nitrides, against 79 K for guessing their median. In 11 temperatures of decomposition, many only bounds and none on Cu or Ni, it was off by 264 K (51%; +264 K), or 135 K (26%; +84 K) with graphite, against 66 K. Those figures count as 650 °C the 2 that didn't grow below that, and the 7 that didn't decompose (1 with graphite)."], "members": [{"member": "Mo(110)", "note": "With shared crowding, 748 K. As the precursor lands, a ligand already lets go of much of its hold on the metal, so its binding includes that, and its first barriers aren't those of the whole molecule. Whether a search finds such a form is partly chance, and can make similar precursors' binding differ by over 2 eV. The precursor's carbon has no sink in the model's main runs, so any that stays shuts the face, and limits the growth by assumption. A lack of deposition by the precursor alone, or a window's upper end, is therefore no sign that it's stable. In the other limit, if its carbon can also become graphite with no barrier, which may be too easy, the precursor alone first goes on depositing at 525 °C in rev-vdW-DF2. Only bare C atoms and chains become graphite, so any other fragments can jam the face, and delay that by over 100 K. Near or below the simulated amounts of O*, DFT's layers rebuild the face or react, so their saturation is unsure, and a real face may go on reacting.", "rev-vdW-DF2": 798.0, "r²SCAN+rVV10": 873.0, "optB88-vdW": 823.0, "RPBE": 598.0}, {"member": "Mo(111)", "note": "No temperature can be given in RPBE. With shared crowding, 448 K. As the precursor lands, a ligand already lets go of much of its hold on the metal, so its binding includes that, and its first barriers aren't those of the whole molecule. Whether a search finds such a form is partly chance, and can make similar precursors' binding differ by over 2 eV. The precursor's carbon has no sink in the model's main runs, so any that stays shuts the face, and limits the growth by assumption. A lack of deposition by the precursor alone, or a window's upper end, is therefore no sign that it's stable. In the other limit, if its carbon can also become graphite with no barrier, which may be too easy, the precursor alone first goes on depositing at 150 °C in rev-vdW-DF2. Only bare C atoms and chains become graphite, so any other fragments can jam the face, and delay that by over 100 K. Near or below the simulated amounts of O*, DFT's layers rebuild the face or react, so their saturation is unsure, and a real face may go on reacting.", "rev-vdW-DF2": 423.0, "r²SCAN+rVV10": 423.0, "optB88-vdW": 423.0}, {"member": "Mo(321)", "note": "In the model all sites are alike, and each fragment and top has the best place that was found, so on this face every site can act as the step's edge, and the terraces have no paths of their own. As the precursor lands, a ligand already lets go of much of its hold on the metal, so its binding includes that, and its first barriers aren't those of the whole molecule. Whether a search finds such a form is partly chance, and can make similar precursors' binding differ by over 2 eV. The precursor's carbon has no sink in the model's main runs, so any that stays shuts the face, and limits the growth by assumption. A lack of deposition by the precursor alone, or a window's upper end, is therefore no sign that it's stable. In the other limit, if its carbon can also become graphite with no barrier, which may be too easy, the precursor alone first goes on depositing at 150 °C in rev-vdW-DF2. Only bare C atoms and chains become graphite, so any other fragments can jam the face, and delay that by over 100 K. Near or below the simulated amounts of C* and O*, DFT's layers rebuild the face or react, so their saturation is unsure, and a real face may go on reacting.", "rev-vdW-DF2": 423.0, "r²SCAN+rVV10": 448.0, "optB88-vdW": 423.0, "RPBE": 523.0}], "agreement": {"margin": 25.0, "all methods but RPBE": {"on_each_member's_sign": {"agree": 3, "disagree": 0}, "on_each_pair's_order": {"agree": 2, "disagree": 0, "too_close_to_tell": 1}}, "all methods": {"on_each_member's_sign": {"agree": 3, "disagree": 0}, "on_each_pair's_order": {"agree": 2, "disagree": 0, "too_close_to_tell": 1}}, "r²SCAN+rVV10 against rev-vdW-DF2": {"on_each_member's_sign": {"agree": 3, "disagree": 0}, "on_each_pair's_order": {"agree": 2, "disagree": 0, "too_close_to_tell": 1}, "mean_difference": 33.3, "mean_absolute_difference_as_percent_of_the_mean_size": 6.1, "mean_absolute_difference_in_changes_between_members_as_percent_of_their_mean_size": 20.0}, "optB88-vdW against rev-vdW-DF2": {"on_each_member's_sign": {"agree": 3, "disagree": 0}, "on_each_pair's_order": {"agree": 2, "disagree": 0, "too_close_to_tell": 1}, "mean_difference": 8.33, "mean_absolute_difference_as_percent_of_the_mean_size": 1.5, "mean_absolute_difference_in_changes_between_members_as_percent_of_their_mean_size": 6.7}, "RPBE against rev-vdW-DF2": {"on_each_member's_sign": {"agree": 2, "disagree": 0}, "on_each_pair's_order": {"agree": 1, "disagree": 0}, "mean_difference": -50.0, "mean_absolute_difference_as_percent_of_the_mean_size": 24.6, "mean_absolute_difference_in_changes_between_members_as_percent_of_their_mean_size": 80.0}}}, {"quantity": "the width of the film's window of self-limited growth up to 400 °C, in K (25 for each temperature in it)", "methods_and_checks": ["Our own mean-field simulations of thermal ALD on one face of the film, every 25 °C from 50 to 650 °C, with rate constants from plane-wave DFT: rev-vdW-DF2's structures and vibrations, and each functional's single points. Doses are 10 Pa of the precursor for 2 s and 100 Pa of each co-reactant for 10 s. optB88-vdW is close kin to rev-vdW-DF2, and RPBE has no dispersion, which can give a molecule a false barrier to landing. The model has only the film's own surface and buries free carbon only where a quantity says so, so it can miss the decomposition that ends a real window. It assumes that by-products never return, so that an uphill cycle can run, that a dose of Si or B limits itself, and that just one layer of a compound film can react in a cycle, and mixes freely. It also assumes that H and a co-reactant's own species don't crowd the precursor's, though in DFT's layers they do. Many windows rest on that, so a note gives rev-vdW-DF2's value with shared crowding where it differs. Each cycle has its own list of steps, whose choice can change a carbon-bearing precursor's growth hundreds of times, and decide whether there is any. A full layer can jam, since a step's products need their whole size in it, which can give a false lack of growth. Growth can be very sensitive to those sizes: making one residue 7% smaller cut one cycle's a hundredfold, and giving fragments that differ only in H their own sizes, in place of one, moved some onsets by over 200 K, in several functionals alike. Growth counts as the film's where it's near its composition, the precursor doesn't go on depositing with its residues, and no one foreign solid stays favoured, with over one atom a nm² of its foreign elements on the face, through all the doses (in unlimited growth, the precursor's) of the last cycle, or of most of the last ones where they swing. One usually is after some dose, so a real film may be impure. Growth doesn't count as self-limited where a longer dose of the precursor, or of a co-reactant with Al or Zn, was found to raise the deposit steeply, to several layers. All four functionals put every checked deposition from a halide, a carbonyl or RuO4 too far uphill, by about half of its enthalpy's mean size, so a lack of growth, or etching, may be false even where they agree. This model missed our pass mark against published processes (70% of each outcome right, and temperatures within 50 K, better than guessing their median and 75% in order). So did an earlier version, whose cases guided its changes. It ran at its own doses, on flat faces, and is fitted to no case, but wasn't built blind to any. Growth counted, self-limited or not, at any temperature that the paper tried, unless one foreign solid stayed favoured. The figures are rev-vdW-DF2's. Its new cases are too few for a pass. Of 6 processes that grew the metal, it grew it in 3, but all of those are just old cases with one more dose. In 6 that grew an oxide or a nitride, it grew no metal, but nothing else either. For 7 precursors, its temperatures of decomposition were a mean 219 K from the published ones (42% of the absolute temperature; +162 K with its sign), or 120 K (23%; +40 K) if their carbon can become graphite, against 85 K for guessing their median. Many of the published ones are only upper bounds, and one is disputed. On the old cases, which are no test of the changes, it grew the metal in 19 of the 24 that did (RPBE in 4, and rev-vdW-DF2 in 2 if every adsorbate crowds every other), and wrongly in 3 of the 11 that didn't. It was off by 78 K (16%; +58 K) in 18 lowest reported temperatures of growth, against 47 K for guessing, and by 267 K (50%; +255 K) in 8 of decomposition, or 126 K (24%; +37 K) with graphite, against 86 K. Temperatures outside 50 to 650 °C count as those ends, and without graphite 9 of the 15 precursors didn't decompose below 650 °C. Most of the processes that grew the metal burn the ligands of Ru, Rh or Ir, and none confirms the model's growth from a chloride, or of a silicide or an aluminide. The model also missed our pass mark on published processes for Co, Cu, Ni, Pt, W and four nitrides, with no silicide or aluminide among them. They were listed beforehand, but the model was then changed after runs on closely related cycles, and a few weren't calculated. In rev-vdW-DF2 it grew the metal in 13 of 15 that did (7 if every adsorbate crowds every other, and 4 in RPBE), though two of those were only a Cu precursor's own decomposition. The count stayed at 13 until more of nitrogen's steps were added, which made it 14, but that came after these results had been seen, so the gain is no test. It grew the metal in just 2 of 12 more that had been set aside as poorer tests. It grew a conducting nitride in 2 of 10 that did, and only from 450 °C. Of 28 that gave an oxide, another nitride or nothing, it wrongly grew the conductor in 11 (4 with that crowding), and nothing in 14. With O₂ or O₃ as the only co-reactant, all 12 processes of Co, Cu, Ni and W really gave oxides, but it gave the metal in 7. It was off by a mean 122 K (23% of the absolute temperature; +89 K with its sign) in 11 lowest reported temperatures of growth, most of all on the nitrides, against 79 K for guessing their median. In 11 temperatures of decomposition, many only bounds and none on Cu or Ni, it was off by 264 K (51%; +264 K), or 135 K (26%; +84 K) with graphite, against 66 K. Those figures count as 650 °C the 2 that didn't grow below that, and the 7 that didn't decompose (1 with graphite)."], "members": [{"member": "Mo(110)", "note": "With shared crowding, 0 K. At 375 °C rev-vdW-DF2 favours solid C after Mo(CH2CHCH2)Cp(CO)2, by 0.68 eV an atom; and MoO2 after O2, by 1.53 eV an atom; and Mo2C after H2, by 0.07 eV an atom. The model keeps such atoms on top, for another dose to remove, so a real film may be less pure, or that solid. As the precursor lands, a ligand already lets go of much of its hold on the metal, so its binding includes that, and its first barriers aren't those of the whole molecule. Whether a search finds such a form is partly chance, and can make similar precursors' binding differ by over 2 eV. The precursor's carbon has no sink in the model's main runs, so any that stays shuts the face, and limits the growth by assumption. A lack of deposition by the precursor alone, or a window's upper end, is therefore no sign that it's stable. In the other limit, if its carbon can also become graphite with no barrier, which may be too easy, the precursor alone first goes on depositing at 525 °C in rev-vdW-DF2. Only bare C atoms and chains become graphite, so any other fragments can jam the face, and delay that by over 100 K. At 200 °C in r²SCAN+rVV10 the cycles don't settle, but swing, and their mean is given. Such swings need the model's uniform layer, and may not be real. Near or below the simulated amounts of O*, DFT's layers rebuild the face or react, so their saturation is unsure, and a real face may go on reacting.", "rev-vdW-DF2": 100.0, "r²SCAN+rVV10": 25.0, "optB88-vdW": 75.0, "RPBE": 150.0}, {"member": "Mo(111)", "note": "With shared crowding, 0 K. The precursor's own deposition leaves 0 K of rev-vdW-DF2's window if its carbon can also become graphite with no barrier. At 350 °C rev-vdW-DF2 favours solid C after Mo(CH2CHCH2)Cp(CO)2, by 0.54 eV an atom; and MoO2 after O2, by 1.55 eV an atom. The model keeps such atoms on top, for another dose to remove, so a real film may be less pure, or that solid. As the precursor lands, a ligand already lets go of much of its hold on the metal, so its binding includes that, and its first barriers aren't those of the whole molecule. Whether a search finds such a form is partly chance, and can make similar precursors' binding differ by over 2 eV. The precursor's carbon has no sink in the model's main runs, so any that stays shuts the face, and limits the growth by assumption. A lack of deposition by the precursor alone, or a window's upper end, is therefore no sign that it's stable. In the other limit, if its carbon can also become graphite with no barrier, which may be too easy, the precursor alone first goes on depositing at 150 °C in rev-vdW-DF2. Only bare C atoms and chains become graphite, so any other fragments can jam the face, and delay that by over 100 K. MoO3 leaves as fast as its vapour pressure in the model allows at 625 to 650 °C in rev-vdW-DF2; 300 to 375 °C in RPBE. That rate is an upper bound, and the pressure can be several powers of ten off, so any etching, onset or end of growth there is unsure. At 325 °C in RPBE the cycles don't settle, but swing, and their mean is given. Such swings need the model's uniform layer, and may not be real. Up to 400 °C the film is etched as MoO3 in only some functionals (350 to 400 °C in RPBE), so that may be their error. At 350 °C that gas's vapour pressure is about 1e-16 Pa in rev-vdW-DF2, 1e-20 Pa in r²SCAN+rVV10, 1e-17 Pa in optB88-vdW and 1e-5 Pa in RPBE. Near or below the simulated amounts of O*, DFT's layers rebuild the face or react, so their saturation is unsure, and a real face may go on reacting.", "rev-vdW-DF2": 125.0, "r²SCAN+rVV10": 75.0, "optB88-vdW": 75.0, "RPBE": 50.0}, {"member": "Mo(321)", "note": "With shared crowding, 0 K. The precursor's own deposition leaves 100 K of rev-vdW-DF2's window if its carbon can also become graphite with no barrier. At 350 °C rev-vdW-DF2 favours solid C after Mo(CH2CHCH2)Cp(CO)2, by 0.58 eV an atom; and MoO2 after O2, by 1.55 eV an atom; and MoO2 after H2, by 0.41 eV an atom. The model keeps such atoms on top, for another dose to remove, so a real film may be less pure, or that solid. In the model all sites are alike, and each fragment and top has the best place that was found, so on this face every site can act as the step's edge, and the terraces have no paths of their own. As the precursor lands, a ligand already lets go of much of its hold on the metal, so its binding includes that, and its first barriers aren't those of the whole molecule. Whether a search finds such a form is partly chance, and can make similar precursors' binding differ by over 2 eV. The precursor's carbon has no sink in the model's main runs, so any that stays shuts the face, and limits the growth by assumption. A lack of deposition by the precursor alone, or a window's upper end, is therefore no sign that it's stable. In the other limit, if its carbon can also become graphite with no barrier, which may be too easy, the precursor alone first goes on depositing at 150 °C in rev-vdW-DF2. Only bare C atoms and chains become graphite, so any other fragments can jam the face, and delay that by over 100 K. MoO3 leaves as fast as its vapour pressure in the model allows at 300 to 375 °C in RPBE. That rate is an upper bound, and the pressure can be several powers of ten off, so any etching, onset or end of growth there is unsure. At 125 to 150 °C in r²SCAN+rVV10 the cycles don't settle, but swing, and their mean is given. Such swings need the model's uniform layer, and may not be real. Up to 400 °C the film is etched as MoO3 in only some functionals (350 to 400 °C in RPBE), so that may be their error. At 350 °C that gas's vapour pressure is about 1e-16 Pa in rev-vdW-DF2, 1e-20 Pa in r²SCAN+rVV10, 1e-17 Pa in optB88-vdW and 1e-5 Pa in RPBE. Near or below the simulated amounts of C* and O*, DFT's layers rebuild the face or react, so their saturation is unsure, and a real face may go on reacting.", "rev-vdW-DF2": 125.0, "r²SCAN+rVV10": 75.0, "optB88-vdW": 125.0, "RPBE": 100.0}], "agreement": {"margin": 25.0, "all methods but RPBE": {"on_each_member's_sign": {"agree": 2, "disagree": 0, "too_close_to_tell": 1}, "on_each_pair's_order": {"agree": 0, "disagree": 0, "too_close_to_tell": 3}}, "all methods": {"on_each_member's_sign": {"agree": 2, "disagree": 0, "too_close_to_tell": 1}, "on_each_pair's_order": {"agree": 0, "disagree": 2, "too_close_to_tell": 1}}, "r²SCAN+rVV10 against rev-vdW-DF2": {"on_each_member's_sign": {"agree": 2, "disagree": 0, "too_close_to_tell": 1}, "on_each_pair's_order": {"agree": 0, "disagree": 0, "too_close_to_tell": 3}, "mean_difference": -58.3, "mean_absolute_difference_as_percent_of_the_mean_size": 50.0, "mean_absolute_difference_in_changes_between_members_as_percent_of_their_mean_size": null}, "optB88-vdW against rev-vdW-DF2": {"on_each_member's_sign": {"agree": 3, "disagree": 0}, "on_each_pair's_order": {"agree": 0, "disagree": 0, "too_close_to_tell": 3}, "mean_difference": -25.0, "mean_absolute_difference_as_percent_of_the_mean_size": 21.4, "mean_absolute_difference_in_changes_between_members_as_percent_of_their_mean_size": null}, "RPBE against rev-vdW-DF2": {"on_each_member's_sign": {"agree": 3, "disagree": 0}, "on_each_pair's_order": {"agree": 0, "disagree": 0, "too_close_to_tell": 3}, "mean_difference": -16.7, "mean_absolute_difference_as_percent_of_the_mean_size": 42.9, "mean_absolute_difference_in_changes_between_members_as_percent_of_their_mean_size": null}}}]}